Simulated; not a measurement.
{"series": "Thermal ALD from Mo((CH3)3CN)2(N(CH3)2)2 and NH3 and then H2", "what_changes": "the film or its face", "about": "These values are gathered from the members' own records, and the series may have further members that aren't given here. A pair of members is compared in the methods that have both. The methods disagree on it if two put it in opposite orders, each by more than any stated margin, and it's otherwise too close to tell if one is within that margin. Signs are counted likewise. A percentage is null where the mean size is within the margin. Agreement between methods doesn't show that they're right.", "quantities": [{"quantity": "the lowest temperature at which one dose of the precursor by itself leaves a C atom a nm² in broken ligands, in K", "methods_and_checks": ["Our own mean-field simulations of thermal ALD on one face of the film, every 25 °C from 50 to 650 °C, with rate constants from plane-wave DFT: rev-vdW-DF2's structures and vibrations, and each functional's single points. Doses are 10 Pa of the precursor for 2 s and 100 Pa of each co-reactant for 10 s. optB88-vdW is close kin to rev-vdW-DF2, and RPBE has no dispersion, which can give a molecule a false barrier to landing. The model has only the film's own surface and buries free carbon only where a quantity says so, so it can miss the decomposition that ends a real window. It assumes that by-products never return, so that an uphill cycle can run, that a dose of Si or B limits itself, and that just one layer of a compound film can react in a cycle, and mixes freely. It also assumes that H and a co-reactant's own species don't crowd the precursor's, though in DFT's layers they do. Many windows rest on that, so a note gives rev-vdW-DF2's value with shared crowding where it differs. Each cycle has its own list of steps, whose choice can change a carbon-bearing precursor's growth hundreds of times, and decide whether there is any. A full layer can jam, since a step's products need their whole size in it, which can give a false lack of growth. Growth can be very sensitive to those sizes: making one residue 7% smaller cut one cycle's a hundredfold, and giving fragments that differ only in H their own sizes, in place of one, moved some onsets by over 200 K, in several functionals alike. Growth counts as the film's where it's near its composition, the precursor doesn't go on depositing with its residues, and no one foreign solid stays favoured, with over one atom a nm² of its foreign elements on the face, through all the doses (in unlimited growth, the precursor's) of the last cycle, or of most of the last ones where they swing. One usually is after some dose, so a real film may be impure. Growth doesn't count as self-limited where a longer dose of the precursor, or of a co-reactant with Al or Zn, was found to raise the deposit steeply, to several layers. All four functionals put every checked deposition from a halide, a carbonyl or RuO4 too far uphill, by about half of its enthalpy's mean size, so a lack of growth, or etching, may be false even where they agree. This model missed our pass mark against published processes (70% of each outcome right, and temperatures within 50 K, better than guessing their median and 75% in order). So did an earlier version, whose cases guided its changes. It ran at its own doses, on flat faces, and is fitted to no case, but wasn't built blind to any. Growth counted, self-limited or not, at any temperature that the paper tried, unless one foreign solid stayed favoured. The figures are rev-vdW-DF2's. Its new cases are too few for a pass. Of 6 processes that grew the metal, it grew it in 3, but all of those are just old cases with one more dose. In 6 that grew an oxide or a nitride, it grew no metal, but nothing else either. For 7 precursors, its temperatures of decomposition were a mean 219 K from the published ones (42% of the absolute temperature; +162 K with its sign), or 120 K (23%; +40 K) if their carbon can become graphite, against 85 K for guessing their median. Many of the published ones are only upper bounds, and one is disputed. On the old cases, which are no test of the changes, it grew the metal in 19 of the 24 that did (RPBE in 4, and rev-vdW-DF2 in 2 if every adsorbate crowds every other), and wrongly in 3 of the 11 that didn't. It was off by 78 K (16%; +58 K) in 18 lowest reported temperatures of growth, against 47 K for guessing, and by 267 K (50%; +255 K) in 8 of decomposition, or 126 K (24%; +37 K) with graphite, against 86 K. Temperatures outside 50 to 650 °C count as those ends, and without graphite 9 of the 15 precursors didn't decompose below 650 °C. Most of the processes that grew the metal burn the ligands of Ru, Rh or Ir, and none confirms the model's growth from a chloride, or of a silicide or an aluminide. The model also missed our pass mark on published processes for Co, Cu, Ni, Pt, W and four nitrides, with no silicide or aluminide among them. They were listed beforehand, but the model was then changed after runs on closely related cycles, and a few weren't calculated. In rev-vdW-DF2 it grew the metal in 13 of 15 that did (7 if every adsorbate crowds every other, and 4 in RPBE), though two of those were only a Cu precursor's own decomposition. The count stayed at 13 until more of nitrogen's steps were added, which made it 14, but that came after these results had been seen, so the gain is no test. It grew the metal in just 2 of 12 more that had been set aside as poorer tests. It grew a conducting nitride in 2 of 10 that did, and only from 450 °C. Of 28 that gave an oxide, another nitride or nothing, it wrongly grew the conductor in 11 (4 with that crowding), and nothing in 14. With O₂ or O₃ as the only co-reactant, all 12 processes of Co, Cu, Ni and W really gave oxides, but it gave the metal in 7. It was off by a mean 122 K (23% of the absolute temperature; +89 K with its sign) in 11 lowest reported temperatures of growth, most of all on the nitrides, against 79 K for guessing their median. In 11 temperatures of decomposition, many only bounds and none on Cu or Ni, it was off by 264 K (51%; +264 K), or 135 K (26%; +84 K) with graphite, against 66 K. Those figures count as 650 °C the 2 that didn't grow below that, and the 7 that didn't decompose (1 with graphite)."], "members": [{"member": "Mo(110)", "note": "None up to 923 K in RPBE. Perhaps lower in rev-vdW-DF2, r²SCAN+rVV10 and optB88-vdW. The precursor's carbon has no sink in the model's main runs, so any that stays shuts the face, and limits the growth by assumption. A lack of deposition by the precursor alone, or a window's upper end, is therefore no sign that it's stable. In the other limit, if its carbon can also become graphite with no barrier, which may be too easy, the precursor alone first goes on depositing at 550 °C in rev-vdW-DF2. Only bare C atoms and chains become graphite, so any other fragments can jam the face, and delay that by over 100 K. Near or below the simulated amounts of CN*, DFT's layers rebuild the face or react, so their saturation is unsure, and a real face may go on reacting.", "rev-vdW-DF2": 323.0, "r²SCAN+rVV10": 323.0, "optB88-vdW": 323.0}, {"member": "β-Mo₂N(001)", "note": "None up to 923 K in RPBE. Perhaps lower in rev-vdW-DF2, r²SCAN+rVV10 and optB88-vdW. On a nitride the model has only some of the states through which a real cycle may run, and the metal has to lose its halogens and organic ligands before it joins the film. That can decide the outcome, so a lack of growth may be false. The precursor's carbon has no sink in the model's main runs, so any that stays shuts the face, and limits the growth by assumption. A lack of deposition by the precursor alone, or a window's upper end, is therefore no sign that it's stable. In the other limit, if its carbon can also become graphite with no barrier, which may be too easy, the precursor alone first goes on depositing at 425 °C in rev-vdW-DF2. Only bare C atoms and chains become graphite, so any other fragments can jam the face, and delay that by over 100 K. Near or below the simulated amounts of C* and N*, DFT's layers rebuild the face or react, so their saturation is unsure, and a real face may go on reacting.", "rev-vdW-DF2": 323.0, "r²SCAN+rVV10": 323.0, "optB88-vdW": 323.0}], "agreement": {"margin": 25.0, "all methods": {"on_each_member's_sign": {"agree": 2, "disagree": 0}, "on_each_pair's_order": {"agree": 0, "disagree": 0, "too_close_to_tell": 1}}, "r²SCAN+rVV10 against rev-vdW-DF2": {"on_each_member's_sign": {"agree": 2, "disagree": 0}, "on_each_pair's_order": {"agree": 0, "disagree": 0, "too_close_to_tell": 1}, "mean_difference": 0.0, "mean_absolute_difference_as_percent_of_the_mean_size": 0.0, "mean_absolute_difference_in_changes_between_members_as_percent_of_their_mean_size": null}, "optB88-vdW against rev-vdW-DF2": {"on_each_member's_sign": {"agree": 2, "disagree": 0}, "on_each_pair's_order": {"agree": 0, "disagree": 0, "too_close_to_tell": 1}, "mean_difference": 0.0, "mean_absolute_difference_as_percent_of_the_mean_size": 0.0, "mean_absolute_difference_in_changes_between_members_as_percent_of_their_mean_size": null}}}, {"quantity": "the lowest temperature at which the precursor by itself goes on depositing if its carbon can also become graphite with no barrier, in K", "methods_and_checks": ["Our own mean-field simulations of thermal ALD on one face of the film, every 25 °C from 50 to 650 °C, with rate constants from plane-wave DFT: rev-vdW-DF2's structures and vibrations, and each functional's single points. Doses are 10 Pa of the precursor for 2 s and 100 Pa of each co-reactant for 10 s. optB88-vdW is close kin to rev-vdW-DF2, and RPBE has no dispersion, which can give a molecule a false barrier to landing. The model has only the film's own surface and buries free carbon only where a quantity says so, so it can miss the decomposition that ends a real window. It assumes that by-products never return, so that an uphill cycle can run, that a dose of Si or B limits itself, and that just one layer of a compound film can react in a cycle, and mixes freely. It also assumes that H and a co-reactant's own species don't crowd the precursor's, though in DFT's layers they do. Many windows rest on that, so a note gives rev-vdW-DF2's value with shared crowding where it differs. Each cycle has its own list of steps, whose choice can change a carbon-bearing precursor's growth hundreds of times, and decide whether there is any. A full layer can jam, since a step's products need their whole size in it, which can give a false lack of growth. Growth can be very sensitive to those sizes: making one residue 7% smaller cut one cycle's a hundredfold, and giving fragments that differ only in H their own sizes, in place of one, moved some onsets by over 200 K, in several functionals alike. Growth counts as the film's where it's near its composition, the precursor doesn't go on depositing with its residues, and no one foreign solid stays favoured, with over one atom a nm² of its foreign elements on the face, through all the doses (in unlimited growth, the precursor's) of the last cycle, or of most of the last ones where they swing. One usually is after some dose, so a real film may be impure. Growth doesn't count as self-limited where a longer dose of the precursor, or of a co-reactant with Al or Zn, was found to raise the deposit steeply, to several layers. All four functionals put every checked deposition from a halide, a carbonyl or RuO4 too far uphill, by about half of its enthalpy's mean size, so a lack of growth, or etching, may be false even where they agree. This model missed our pass mark against published processes (70% of each outcome right, and temperatures within 50 K, better than guessing their median and 75% in order). So did an earlier version, whose cases guided its changes. It ran at its own doses, on flat faces, and is fitted to no case, but wasn't built blind to any. Growth counted, self-limited or not, at any temperature that the paper tried, unless one foreign solid stayed favoured. The figures are rev-vdW-DF2's. Its new cases are too few for a pass. Of 6 processes that grew the metal, it grew it in 3, but all of those are just old cases with one more dose. In 6 that grew an oxide or a nitride, it grew no metal, but nothing else either. For 7 precursors, its temperatures of decomposition were a mean 219 K from the published ones (42% of the absolute temperature; +162 K with its sign), or 120 K (23%; +40 K) if their carbon can become graphite, against 85 K for guessing their median. Many of the published ones are only upper bounds, and one is disputed. On the old cases, which are no test of the changes, it grew the metal in 19 of the 24 that did (RPBE in 4, and rev-vdW-DF2 in 2 if every adsorbate crowds every other), and wrongly in 3 of the 11 that didn't. It was off by 78 K (16%; +58 K) in 18 lowest reported temperatures of growth, against 47 K for guessing, and by 267 K (50%; +255 K) in 8 of decomposition, or 126 K (24%; +37 K) with graphite, against 86 K. Temperatures outside 50 to 650 °C count as those ends, and without graphite 9 of the 15 precursors didn't decompose below 650 °C. Most of the processes that grew the metal burn the ligands of Ru, Rh or Ir, and none confirms the model's growth from a chloride, or of a silicide or an aluminide. The model also missed our pass mark on published processes for Co, Cu, Ni, Pt, W and four nitrides, with no silicide or aluminide among them. They were listed beforehand, but the model was then changed after runs on closely related cycles, and a few weren't calculated. In rev-vdW-DF2 it grew the metal in 13 of 15 that did (7 if every adsorbate crowds every other, and 4 in RPBE), though two of those were only a Cu precursor's own decomposition. The count stayed at 13 until more of nitrogen's steps were added, which made it 14, but that came after these results had been seen, so the gain is no test. It grew the metal in just 2 of 12 more that had been set aside as poorer tests. It grew a conducting nitride in 2 of 10 that did, and only from 450 °C. Of 28 that gave an oxide, another nitride or nothing, it wrongly grew the conductor in 11 (4 with that crowding), and nothing in 14. With O₂ or O₃ as the only co-reactant, all 12 processes of Co, Cu, Ni and W really gave oxides, but it gave the metal in 7. It was off by a mean 122 K (23% of the absolute temperature; +89 K with its sign) in 11 lowest reported temperatures of growth, most of all on the nitrides, against 79 K for guessing their median. In 11 temperatures of decomposition, many only bounds and none on Cu or Ni, it was off by 264 K (51%; +264 K), or 135 K (26%; +84 K) with graphite, against 66 K. Those figures count as 650 °C the 2 that didn't grow below that, and the 7 that didn't decompose (1 with graphite)."], "members": [{"member": "Mo(110)", "note": "No temperature can be given in RPBE. The precursor's carbon has no sink in the model's main runs, so any that stays shuts the face, and limits the growth by assumption. A lack of deposition by the precursor alone, or a window's upper end, is therefore no sign that it's stable. In the other limit, if its carbon can also become graphite with no barrier, which may be too easy, the precursor alone first goes on depositing at 550 °C in rev-vdW-DF2. Only bare C atoms and chains become graphite, so any other fragments can jam the face, and delay that by over 100 K. Near or below the simulated amounts of CN*, DFT's layers rebuild the face or react, so their saturation is unsure, and a real face may go on reacting.", "rev-vdW-DF2": 823.0, "r²SCAN+rVV10": 873.0, "optB88-vdW": 823.0}, {"member": "β-Mo₂N(001)", "note": "No temperature can be given in RPBE. With shared crowding, 873 K. On a nitride the model has only some of the states through which a real cycle may run, and the metal has to lose its halogens and organic ligands before it joins the film. That can decide the outcome, so a lack of growth may be false. The precursor's carbon has no sink in the model's main runs, so any that stays shuts the face, and limits the growth by assumption. A lack of deposition by the precursor alone, or a window's upper end, is therefore no sign that it's stable. In the other limit, if its carbon can also become graphite with no barrier, which may be too easy, the precursor alone first goes on depositing at 425 °C in rev-vdW-DF2. Only bare C atoms and chains become graphite, so any other fragments can jam the face, and delay that by over 100 K. Near or below the simulated amounts of C* and N*, DFT's layers rebuild the face or react, so their saturation is unsure, and a real face may go on reacting.", "rev-vdW-DF2": 698.0, "r²SCAN+rVV10": 723.0, "optB88-vdW": 698.0}], "agreement": {"margin": 25.0, "all methods": {"on_each_member's_sign": {"agree": 2, "disagree": 0}, "on_each_pair's_order": {"agree": 1, "disagree": 0}}, "r²SCAN+rVV10 against rev-vdW-DF2": {"on_each_member's_sign": {"agree": 2, "disagree": 0}, "on_each_pair's_order": {"agree": 1, "disagree": 0}, "mean_difference": 37.5, "mean_absolute_difference_as_percent_of_the_mean_size": 4.9, "mean_absolute_difference_in_changes_between_members_as_percent_of_their_mean_size": 20.0}, "optB88-vdW against rev-vdW-DF2": {"on_each_member's_sign": {"agree": 2, "disagree": 0}, "on_each_pair's_order": {"agree": 1, "disagree": 0}, "mean_difference": 0.0, "mean_absolute_difference_as_percent_of_the_mean_size": 0.0, "mean_absolute_difference_in_changes_between_members_as_percent_of_their_mean_size": 0.0}}}, {"quantity": "the width of the film's window of self-limited growth up to 400 °C, in K (25 for each temperature in it)", "methods_and_checks": ["Our own mean-field simulations of thermal ALD on one face of the film, every 25 °C from 50 to 650 °C, with rate constants from plane-wave DFT: rev-vdW-DF2's structures and vibrations, and each functional's single points. Doses are 10 Pa of the precursor for 2 s and 100 Pa of each co-reactant for 10 s. optB88-vdW is close kin to rev-vdW-DF2, and RPBE has no dispersion, which can give a molecule a false barrier to landing. The model has only the film's own surface and buries free carbon only where a quantity says so, so it can miss the decomposition that ends a real window. It assumes that by-products never return, so that an uphill cycle can run, that a dose of Si or B limits itself, and that just one layer of a compound film can react in a cycle, and mixes freely. It also assumes that H and a co-reactant's own species don't crowd the precursor's, though in DFT's layers they do. Many windows rest on that, so a note gives rev-vdW-DF2's value with shared crowding where it differs. Each cycle has its own list of steps, whose choice can change a carbon-bearing precursor's growth hundreds of times, and decide whether there is any. A full layer can jam, since a step's products need their whole size in it, which can give a false lack of growth. Growth can be very sensitive to those sizes: making one residue 7% smaller cut one cycle's a hundredfold, and giving fragments that differ only in H their own sizes, in place of one, moved some onsets by over 200 K, in several functionals alike. Growth counts as the film's where it's near its composition, the precursor doesn't go on depositing with its residues, and no one foreign solid stays favoured, with over one atom a nm² of its foreign elements on the face, through all the doses (in unlimited growth, the precursor's) of the last cycle, or of most of the last ones where they swing. One usually is after some dose, so a real film may be impure. Growth doesn't count as self-limited where a longer dose of the precursor, or of a co-reactant with Al or Zn, was found to raise the deposit steeply, to several layers. All four functionals put every checked deposition from a halide, a carbonyl or RuO4 too far uphill, by about half of its enthalpy's mean size, so a lack of growth, or etching, may be false even where they agree. This model missed our pass mark against published processes (70% of each outcome right, and temperatures within 50 K, better than guessing their median and 75% in order). So did an earlier version, whose cases guided its changes. It ran at its own doses, on flat faces, and is fitted to no case, but wasn't built blind to any. Growth counted, self-limited or not, at any temperature that the paper tried, unless one foreign solid stayed favoured. The figures are rev-vdW-DF2's. Its new cases are too few for a pass. Of 6 processes that grew the metal, it grew it in 3, but all of those are just old cases with one more dose. In 6 that grew an oxide or a nitride, it grew no metal, but nothing else either. For 7 precursors, its temperatures of decomposition were a mean 219 K from the published ones (42% of the absolute temperature; +162 K with its sign), or 120 K (23%; +40 K) if their carbon can become graphite, against 85 K for guessing their median. Many of the published ones are only upper bounds, and one is disputed. On the old cases, which are no test of the changes, it grew the metal in 19 of the 24 that did (RPBE in 4, and rev-vdW-DF2 in 2 if every adsorbate crowds every other), and wrongly in 3 of the 11 that didn't. It was off by 78 K (16%; +58 K) in 18 lowest reported temperatures of growth, against 47 K for guessing, and by 267 K (50%; +255 K) in 8 of decomposition, or 126 K (24%; +37 K) with graphite, against 86 K. Temperatures outside 50 to 650 °C count as those ends, and without graphite 9 of the 15 precursors didn't decompose below 650 °C. Most of the processes that grew the metal burn the ligands of Ru, Rh or Ir, and none confirms the model's growth from a chloride, or of a silicide or an aluminide. The model also missed our pass mark on published processes for Co, Cu, Ni, Pt, W and four nitrides, with no silicide or aluminide among them. They were listed beforehand, but the model was then changed after runs on closely related cycles, and a few weren't calculated. In rev-vdW-DF2 it grew the metal in 13 of 15 that did (7 if every adsorbate crowds every other, and 4 in RPBE), though two of those were only a Cu precursor's own decomposition. The count stayed at 13 until more of nitrogen's steps were added, which made it 14, but that came after these results had been seen, so the gain is no test. It grew the metal in just 2 of 12 more that had been set aside as poorer tests. It grew a conducting nitride in 2 of 10 that did, and only from 450 °C. Of 28 that gave an oxide, another nitride or nothing, it wrongly grew the conductor in 11 (4 with that crowding), and nothing in 14. With O₂ or O₃ as the only co-reactant, all 12 processes of Co, Cu, Ni and W really gave oxides, but it gave the metal in 7. It was off by a mean 122 K (23% of the absolute temperature; +89 K with its sign) in 11 lowest reported temperatures of growth, most of all on the nitrides, against 79 K for guessing their median. In 11 temperatures of decomposition, many only bounds and none on Cu or Ni, it was off by 264 K (51%; +264 K), or 135 K (26%; +84 K) with graphite, against 66 K. Those figures count as 650 °C the 2 that didn't grow below that, and the 7 that didn't decompose (1 with graphite)."], "members": [{"member": "Mo(110)", "note": "The precursor's carbon has no sink in the model's main runs, so any that stays shuts the face, and limits the growth by assumption. A lack of deposition by the precursor alone, or a window's upper end, is therefore no sign that it's stable. In the other limit, if its carbon can also become graphite with no barrier, which may be too easy, the precursor alone first goes on depositing at 550 °C in rev-vdW-DF2. Only bare C atoms and chains become graphite, so any other fragments can jam the face, and delay that by over 100 K. Near or below the simulated amounts of CN*, DFT's layers rebuild the face or react, so their saturation is unsure, and a real face may go on reacting.", "rev-vdW-DF2": 0.0, "r²SCAN+rVV10": 0.0, "optB88-vdW": 0.0, "RPBE": 0.0}, {"member": "β-Mo₂N(001)", "note": "On a nitride the model has only some of the states through which a real cycle may run, and the metal has to lose its halogens and organic ligands before it joins the film. That can decide the outcome, so a lack of growth may be false. In rev-vdW-DF2 a deposit of another composition grows at 400 to 625 °C, which doesn't count as the film. At 400 °C the solids gain 1.0 N for each Mo. The precursor's carbon has no sink in the model's main runs, so any that stays shuts the face, and limits the growth by assumption. A lack of deposition by the precursor alone, or a window's upper end, is therefore no sign that it's stable. In the other limit, if its carbon can also become graphite with no barrier, which may be too easy, the precursor alone first goes on depositing at 425 °C in rev-vdW-DF2. Only bare C atoms and chains become graphite, so any other fragments can jam the face, and delay that by over 100 K. Near or below the simulated amounts of C* and N*, DFT's layers rebuild the face or react, so their saturation is unsure, and a real face may go on reacting.", "rev-vdW-DF2": 0.0, "r²SCAN+rVV10": 0.0, "optB88-vdW": 0.0, "RPBE": 0.0}], "agreement": {"margin": 25.0, "all methods but RPBE": {"on_each_member's_sign": {"agree": 0, "disagree": 0, "too_close_to_tell": 2}, "on_each_pair's_order": {"agree": 0, "disagree": 0, "too_close_to_tell": 1}}, "all methods": {"on_each_member's_sign": {"agree": 0, "disagree": 0, "too_close_to_tell": 2}, "on_each_pair's_order": {"agree": 0, "disagree": 0, "too_close_to_tell": 1}}, "r²SCAN+rVV10 against rev-vdW-DF2": {"on_each_member's_sign": {"agree": 0, "disagree": 0, "too_close_to_tell": 2}, "on_each_pair's_order": {"agree": 0, "disagree": 0, "too_close_to_tell": 1}, "mean_difference": 0.0, "mean_absolute_difference_as_percent_of_the_mean_size": null, "mean_absolute_difference_in_changes_between_members_as_percent_of_their_mean_size": null}, "optB88-vdW against rev-vdW-DF2": {"on_each_member's_sign": {"agree": 0, "disagree": 0, "too_close_to_tell": 2}, "on_each_pair's_order": {"agree": 0, "disagree": 0, "too_close_to_tell": 1}, "mean_difference": 0.0, "mean_absolute_difference_as_percent_of_the_mean_size": null, "mean_absolute_difference_in_changes_between_members_as_percent_of_their_mean_size": null}, "RPBE against rev-vdW-DF2": {"on_each_member's_sign": {"agree": 0, "disagree": 0, "too_close_to_tell": 2}, "on_each_pair's_order": {"agree": 0, "disagree": 0, "too_close_to_tell": 1}, "mean_difference": 0.0, "mean_absolute_difference_as_percent_of_the_mean_size": null, "mean_absolute_difference_in_changes_between_members_as_percent_of_their_mean_size": null}}}]}